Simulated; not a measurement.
{"material": "P6₃/mmc Ru(10-10) on Im-3 IrAs₃(100)", "family": "metals on semiconductors and insulators", "design": {"substrate": "IrAs3", "film": "Ru", "fit": 1}, "method": "One abrupt interface between two stoichiometric slabs in vacuum, at 0 K, with the film strained to the substrate. Indices are on the axes of each space group's standard setting. Each crystal was relaxed beforehand in r²SCAN+rVV10 in VASP. The learned potential PET-MAD ranked its faces and endings, and with D3 chose the arrangement, and but for magnetic metals and some other magnets set the film's thinning and inner displacements and each slab's far face, which DFT holds as they are. r²SCAN+rVV10 in our DFT code (PAW, 480 eV, dipole correction) relaxed up to 6 Å on each side of the interface, and the same atoms of each slab alone, for up to three pairs of endings. The values are those of the pair with the highest work of separation less the cost of its two cuts, which is the potential's less what the bare slabs gain in DFT. Band edges are those of the unstrained bulk crystals in HSE06, plus any spin–orbit shift from r²SCAN in VASP, lined up by the atoms' potentials in each slab's middle, and followed to the interface along any field there.", "check_against_measurements": {"summary": "The barriers were compared with published measurements on 249 pairs, whatever face was measured and with a pair's two barriers related by its measured gap, and were 0.45 eV off for electrons and 0.53 for holes (root mean square), with the largest misses on wide gaps. Their differences between two substrates under one metal beat predicting none, though for electrons only narrowly without the gaps of over 5 eV, but those between two metals on one substrate didn't: they were 0.44 eV off against 0.38, though 70% of those measured at 0.2 eV or more had the right sign. The works were compared with those of 62 pairs, mostly from liquid drops on ceramics or glass and then raised by 28% (the median by which the solid metals' calculated surface energies exceed their liquids' measured surface tensions), and were 0.76 J/m² too high on average, most of all on nitrides, SiC and diamond, and their differences were worse than predicting none (1.04 against 0.54 J/m²). The dipole is unchecked. Where two metals' barriers were calculated to differ by 0.65 eV or more, the measured difference was typically a third of that, so a ranking of metals is the calculation's, and may not hold in real contacts. The 25 electron barriers that were calculated at 0.6 eV or less, with 1.5 eV or more for holes, were 0.5 eV too low on average. About a fifth of the library was added after this comparison: most of its magnets, ordered alloys and semimetals, every crystal of over 24 atoms, and those with Pr, Nd or a noble gas. Eleven electron barriers with those metals, seven of them Cr's, were then 0.77 eV off, or 0.43 without Cr on BN, which was 2.2 eV too low. Three more were stopped unfinished.", "properties": {"electron barrier": {"bar": "missed, with an error in a change of substrate of 0.63 eV, against a bar of 0.40 and 1.31 for predicting no change", "least_change_taken_as_resolved": "0.65 eV"}, "hole barrier": {"bar": "missed, with an error in a change of substrate of 0.80 eV, against a bar of 0.40 and 1.71 for predicting no change", "least_change_taken_as_resolved": "0.8 eV"}}, "failed": {"a barrier's change between two metals on one substrate": "an error of 0.44 eV, against a bar of 0.40 and 0.38 for predicting no change", "work of separation": "an error in a change of 1.04 J/m², against a bar of 0.45 and 0.54 for predicting no change"}}, "known_limit": "Against measurements of liquid metals on crystals with a gap, this method's works of separation did worse than predicting no change. They are those of ideal, clean faces, and can be many times the measured ones, above all on diamond, SiC and nitrides.", "warnings": ["Nothing tests how far the two crystals would react in time, or whether this interface could be grown. Other faces, endings or oxygen contents can give very different values."], "caution": "Some of these results are doubtful; see the notes after them.", "substrate": {"formula": "IrAs3", "space_group": "Im-3", "lattice_lengths_A": [8.492, 8.492, 8.492], "face": "(100)", "cells_in_the_ending": 1, "outer_planes_before_relaxing": "As₂, As₄ at 1.3 Å, Ir₄ at 2.1 Å, As₄ at 3.0 Å (the cut goes through a plane of As₄, and leaves it partly filled, with As₂)", "on_the_relaxed_bare_face": "each element's outermost atom lies at a depth of 0.0 Å for As and 1.6 Å for Ir", "hse06_gap_eV": 0.73, "r2scan_rvv10_gap_without_spin_orbit_coupling_eV": 0.4, "spin_orbit_coupling_included": true, "bare_ionisation_energy_eV": 4.76, "bare_electron_affinity_eV": 4.03}, "film": {"formula": "Ru", "space_group": "P6_3/mmc", "lattice_lengths_A": [2.699, 2.699, 4.267], "face": "(10-10)", "cells_in_the_ending": 1, "outer_planes_before_relaxing": "Ru, Ru at 0.8 Å, Ru at 2.3 Å", "note": "The lattice lengths are the unstrained crystal's, and the bare levels the strained film's.", "bare_work_function_eV": 4.76}, "fit": "6 cells of Ru(10-10) on 1 of IrAs₃(100), with [1-210] along [001], in 72.1 Å² and 156 atoms; the film is strained by +4.9% and −0.5% in the plane and −1.3% along its normal", "values": {"electron_barrier_eV": 1.03, "hole_barrier_eV": -0.31, "work_of_separation_J_per_m2": 3.58, "shortest_distance_across_A": 2.36, "interface_dipole_eV": -0.31}, "standard_errors": {"electron_barrier_eV": 0.31, "hole_barrier_eV": 0.31, "interface_dipole_eV": 0.31}, "definitions": {"electron_barrier_eV": "The substrate's conduction edge less the Fermi level.", "hole_barrier_eV": "The Fermi level less the substrate's valence edge.", "work_of_separation_J_per_m2": "The energy to part the interface into two relaxed slabs, with the film still strained.", "shortest_distance_across_A": "The shortest distance between an atom of the substrate and one of the film.", "interface_dipole_eV": "How far joining raises the film's levels against the substrate's, from where a common vacuum level puts them.", "standard_errors": "Rough allowances for tied endings, a field in a slab, charge in r²SCAN's bands or a semimetal's gap on the k-mesh. They aren't statistical, and leave out the method's own error."}, "search": ["the learned potential PET-MAD, with D3's dispersion, relaxed 32 placings, and has a work of separation of 3.62 J/m² for this one", "IrAs₃ ends, before relaxing and in one cell of its face, in As₂, As₄ at 1.3 Å, Ir₄ at 2.1 Å, As₄ at 3.0 Å (the cut goes through a plane of As₄, and leaves it partly filled, with As₂)", "Ru ends, before relaxing and in one cell of its face, in Ru, Ru at 0.8 Å, Ru at 2.3 Å"], "other_endings": [], "bonding": "shortest distance across 2.36 Å (Ru–As, the film's atom first); contacts within 1.17 times their covalent radii and 0.7 Å of both atoms' shortest: Ru–As 22.2 per nm² at 2.36–2.86 Å, Ru–Ir 5.5 per nm² at 3.00–3.08 Å", "structure": {"cell_A": [[8.492, 0.0, 0.0], [0.0, 8.492, 0.0], [0.0, 0.0, 50.4]], "symbols": "As As As As As As Ir Ir Ir Ir As As As As As As As As As As As As Ir Ir Ir Ir As As As As As As As As As As As As Ir Ir Ir Ir As As As As As As As As As As As As Ir Ir Ir Ir As As As As As As As As As As As As Ir Ir Ir Ir As As As As As As As As As As As As Ir Ir Ir Ir As As As As As As Ru Ru Ru Ru Ru Ru Ru Ru Ru Ru Ru Ru Ru Ru Ru Ru Ru Ru Ru Ru Ru Ru Ru Ru Ru Ru Ru Ru Ru Ru Ru Ru Ru Ru Ru Ru Ru Ru Ru Ru Ru Ru Ru Ru Ru Ru Ru Ru Ru Ru Ru Ru Ru Ru Ru Ru Ru Ru Ru Ru", "substrate_atoms": 96, "positions_from_the_learned_potential_A": [[7.37, 2.92, 7.2], [1.12, 2.93, 7.21], [3.05, 8.48, 8.56], [5.44, 8.48, 8.55], [4.24, 5.4, 8.86], [4.24, 3.11, 8.94], [2.17, 6.41, 9.45], [6.36, 2.11, 9.35], [6.32, 6.41, 9.45], [2.13, 2.11, 9.35], [8.49, 7.28, 10.16], [8.49, 1.24, 10.16], [1.26, 4.26, 10.17], [7.23, 4.26, 10.17], [3.0, 7.23, 11.48], [5.48, 1.28, 11.48], [5.49, 7.22, 11.48], [3.01, 1.28, 11.48], [7.21, 4.24, 12.66], [1.28, 4.24, 12.66], [0.0, 1.23, 12.74], [0.0, 7.26, 12.74], [6.37, 2.12, 13.57], [2.12, 6.37, 13.57], [2.12, 2.12, 13.57], [6.37, 6.37, 13.57], [4.25, 3.01, 14.4], [4.25, 5.48, 14.4], [5.54, 0.0, 14.46], [2.95, 0.0, 14.46], [7.26, 2.95, 15.7], [1.23, 5.54, 15.7], [1.23, 2.95, 15.7], [7.26, 5.54, 15.7], [2.95, 0.0, 16.93], [5.54, 0.0, 16.93], [4.25, 5.48, 16.99], [4.25, 3.01, 16.99], [2.12, 6.37, 17.82], [6.37, 2.12, 17.82], [6.37, 6.37, 17.82], [2.12, 2.12, 17.82], [0.0, 7.26, 18.65], [0.0, 1.23, 18.65], [1.29, 4.25, 18.71], [7.2, 4.25, 18.71], [3.01, 7.2, 19.94], [5.48, 1.29, 19.94], [5.48, 7.2, 19.94], [3.01, 1.29, 19.94], [7.2, 4.25, 21.18], [1.29, 4.25, 21.18], [0.0, 1.23, 21.24], [0.0, 7.26, 21.24], [6.37, 2.12, 22.07], [2.12, 6.37, 22.07], [2.12, 2.12, 22.07], [6.37, 6.37, 22.07], [4.25, 3.01, 22.9], [4.25, 5.48, 22.9], [5.54, 0.0, 22.96], [2.95, 8.49, 22.96], [7.26, 2.95, 24.19], [1.23, 5.54, 24.19], [1.23, 2.95, 24.19], [7.26, 5.54, 24.19], [2.95, 0.0, 25.42], [5.54, 0.0, 25.42], [4.25, 5.48, 25.48], [4.25, 3.01, 25.48], [2.12, 6.37, 26.31], [6.37, 2.12, 26.31], [6.37, 6.37, 26.31], [2.12, 2.12, 26.31], [8.49, 7.28, 27.12], [8.49, 1.24, 27.17], [1.28, 4.24, 27.12], [7.21, 4.24, 27.12], [3.01, 7.22, 28.45], [5.48, 1.29, 28.46], [5.48, 7.22, 28.45], [3.01, 1.29, 28.46], [7.21, 4.19, 29.56], [1.29, 4.18, 29.56], [0.0, 1.21, 29.77], [8.49, 7.27, 29.67], [6.37, 2.1, 30.54], [2.06, 6.35, 30.49], [2.12, 2.1, 30.54], [6.43, 6.35, 30.48], [4.25, 3.09, 31.18], [4.25, 5.57, 31.23], [5.96, 0.02, 31.79], [2.53, 0.01, 31.79], [1.46, 4.81, 32.26], [7.03, 4.81, 32.26], [5.66, 0.62, 43.2], [7.08, 7.0, 42.57], [7.08, 0.63, 41.05], [0.0, 6.99, 40.31], [5.66, 0.62, 38.72], [7.07, 7.0, 37.98], [7.1, 0.62, 36.39], [8.49, 6.98, 35.66], [5.65, 0.63, 34.18], [7.07, 7.01, 33.4], [5.66, 4.87, 43.2], [7.08, 2.75, 42.57], [7.08, 4.87, 41.05], [0.0, 2.75, 40.31], [5.66, 4.87, 38.72], [7.09, 2.74, 37.99], [7.04, 4.88, 36.43], [8.49, 2.76, 35.69], [5.59, 4.86, 34.21], [7.02, 2.69, 33.37], [2.83, 0.62, 43.2], [4.24, 7.0, 42.57], [4.25, 0.63, 41.05], [5.66, 6.99, 40.31], [2.83, 0.62, 38.72], [4.25, 7.01, 37.99], [4.24, 0.63, 36.43], [5.64, 7.0, 35.66], [2.84, 0.63, 34.18], [4.24, 7.05, 33.26], [2.83, 4.87, 43.2], [4.24, 2.75, 42.57], [4.25, 4.87, 41.05], [5.66, 2.75, 40.31], [2.83, 4.87, 38.72], [4.25, 2.74, 38.0], [4.24, 4.87, 36.49], [5.69, 2.74, 35.71], [2.9, 4.86, 34.21], [4.25, 2.7, 33.53], [8.49, 0.62, 43.2], [1.41, 7.0, 42.57], [1.42, 0.63, 41.05], [2.83, 6.99, 40.31], [0.0, 0.62, 38.72], [1.42, 7.0, 37.98], [1.39, 0.62, 36.39], [2.85, 7.0, 35.66], [8.49, 0.64, 34.13], [1.42, 7.01, 33.4], [8.49, 4.87, 43.2], [1.41, 2.75, 42.57], [1.42, 4.87, 41.05], [2.83, 2.75, 40.31], [0.0, 4.87, 38.72], [1.41, 2.74, 37.99], [1.45, 4.88, 36.44], [2.8, 2.74, 35.71], [8.49, 4.84, 34.2], [1.47, 2.69, 33.37]], "relaxed_positions_A": [[7.37, 2.92, 7.2], [1.12, 2.93, 7.21], [3.05, 8.48, 8.56], [5.44, 8.48, 8.55], [4.24, 5.4, 8.86], [4.24, 3.11, 8.94], [2.17, 6.41, 9.45], [6.36, 2.11, 9.35], [6.32, 6.41, 9.45], [2.13, 2.11, 9.35], [8.49, 7.28, 10.16], [8.49, 1.24, 10.16], [1.26, 4.26, 10.17], [7.23, 4.26, 10.17], [3.0, 7.23, 11.48], [5.48, 1.28, 11.48], [5.49, 7.22, 11.48], [3.01, 1.28, 11.48], [7.21, 4.24, 12.66], [1.28, 4.24, 12.66], [0.0, 1.23, 12.74], [0.0, 7.26, 12.74], [6.37, 2.12, 13.57], [2.12, 6.37, 13.57], [2.12, 2.12, 13.57], [6.37, 6.37, 13.57], [4.25, 3.01, 14.4], [4.25, 5.48, 14.4], [5.54, 0.0, 14.46], [2.95, 0.0, 14.46], [7.26, 2.95, 15.7], [1.23, 5.54, 15.7], [1.23, 2.95, 15.7], [7.26, 5.54, 15.7], [2.95, 0.0, 16.93], [5.54, 0.0, 16.93], [4.25, 5.48, 16.99], [4.25, 3.01, 16.99], [2.12, 6.37, 17.82], [6.37, 2.12, 17.82], [6.37, 6.37, 17.82], [2.12, 2.12, 17.82], [0.0, 7.26, 18.65], [0.0, 1.23, 18.65], [1.29, 4.25, 18.71], [7.2, 4.25, 18.71], [3.01, 7.2, 19.94], [5.48, 1.29, 19.94], [5.48, 7.2, 19.94], [3.01, 1.29, 19.94], [7.2, 4.25, 21.18], [1.29, 4.25, 21.18], [0.0, 1.23, 21.24], [0.0, 7.26, 21.24], [6.37, 2.12, 22.07], [2.12, 6.37, 22.07], [2.12, 2.12, 22.07], [6.37, 6.37, 22.07], [4.25, 3.01, 22.9], [4.25, 5.48, 22.9], [5.54, 0.0, 22.96], [2.95, 8.49, 22.96], [7.26, 2.95, 24.19], [1.23, 5.54, 24.19], [1.23, 2.95, 24.19], [7.26, 5.54, 24.19], [2.95, 0.0, 25.42], [5.54, 0.0, 25.42], [4.25, 5.48, 25.48], [4.25, 3.01, 25.48], [2.12, 6.37, 26.31], [6.37, 2.12, 26.31], [6.37, 6.37, 26.31], [2.12, 2.12, 26.31], [8.49, 7.28, 27.11], [8.49, 1.24, 27.14], [1.29, 4.25, 27.15], [7.21, 4.25, 27.15], [3.01, 7.22, 28.46], [5.49, 1.3, 28.46], [5.49, 7.22, 28.46], [3.01, 1.3, 28.46], [7.2, 4.2, 29.59], [1.29, 4.2, 29.59], [0.0, 1.23, 29.74], [8.49, 7.27, 29.66], [6.39, 2.11, 30.54], [2.06, 6.35, 30.51], [2.11, 2.11, 30.54], [6.43, 6.35, 30.51], [4.25, 3.09, 31.18], [4.25, 5.59, 31.29], [6.1, 0.08, 31.85], [2.4, 0.08, 31.85], [1.45, 4.79, 32.28], [7.04, 4.79, 32.28], [5.66, 0.6, 43.23], [7.07, 6.97, 42.61], [7.08, 0.6, 41.08], [-0.0, 6.97, 40.34], [5.66, 0.6, 38.75], [7.07, 6.98, 38.02], [7.09, 0.6, 36.43], [8.49, 6.98, 35.69], [5.63, 0.6, 34.2], [7.08, 6.99, 33.44], [5.66, 4.84, 43.23], [7.07, 2.72, 42.61], [7.08, 4.85, 41.08], [-0.0, 2.72, 40.34], [5.66, 4.85, 38.75], [7.08, 2.72, 38.02], [7.05, 4.86, 36.46], [8.49, 2.73, 35.72], [5.62, 4.83, 34.23], [7.06, 2.67, 33.41], [2.83, 0.6, 43.23], [4.24, 6.97, 42.61], [4.24, 0.6, 41.08], [5.66, 6.97, 40.34], [2.83, 0.6, 38.75], [4.25, 6.98, 38.04], [4.24, 0.6, 36.47], [5.63, 6.97, 35.69], [2.86, 0.6, 34.2], [4.25, 6.98, 33.34], [2.83, 4.84, 43.23], [4.24, 2.72, 42.61], [4.24, 4.85, 41.08], [5.66, 2.72, 40.34], [2.83, 4.85, 38.75], [4.25, 2.72, 38.04], [4.25, 4.84, 36.5], [5.67, 2.71, 35.72], [2.87, 4.83, 34.23], [4.25, 2.67, 33.5], [8.49, 0.6, 43.23], [1.41, 6.97, 42.61], [1.41, 0.6, 41.08], [2.83, 6.97, 40.34], [-0.0, 0.6, 38.75], [1.42, 6.98, 38.02], [1.4, 0.6, 36.43], [2.86, 6.97, 35.69], [8.49, 0.61, 34.18], [1.41, 6.99, 33.44], [8.49, 4.84, 43.23], [1.41, 2.72, 42.61], [1.41, 4.85, 41.08], [2.83, 2.72, 40.34], [-0.0, 4.85, 38.75], [1.41, 2.72, 38.02], [1.45, 4.86, 36.46], [2.82, 2.71, 35.72], [8.49, 4.84, 34.26], [1.43, 2.67, 33.41]], "largest_force_eV_per_A": 0.054}, "notes_on_the_results": {"warnings": ["Alone, the slab of IrAs₃ has states deep in its gap, as a face that isn't fully reconstructed does. Its bare levels, the dipole and the work may therefore be far from a real surface's, and so may the line-up where the crystals hardly bond.", "The Fermi level has reached r²SCAN's own valence band, whose carriers hold it back, so the barriers are less sure. The edges are read just behind the relaxed atoms.", "A negative barrier's size isn't reliable, since the edges were corrected after the charge had settled, and the k-mesh misses the band's extremum. It means that there is little or no barrier, and that the other is about the gap.", "Alone, the slab of IrAs₃ has rearranged, moving an atom of As by 1.4 Å. Its bare levels are that slab's, and the work is measured against it."]}, "run_times": ["structure search with the learned potential PET-MAD and D3 (156 atoms): 419 s on 16 vCPUs (AMD EPYC).", "r²SCAN+rVV10 potentials and edges of a bulk crystal in our DFT code (16 atoms): 7 s on 16 vCPUs (AMD EPYC).", "HSE06 band edges of a bulk crystal in our DFT code (16 atoms): 31 s on 16 vCPUs (AMD EPYC).", "r²SCAN+rVV10 relaxation of a slab in our DFT code, 3 runs (60 to 156 atoms): 35 to 433 s each on 16 vCPUs (AMD EPYC, Intel Xeon).", "r²SCAN+rVV10 single point of a slab in our DFT code (156 atoms): 279 s on 60 vCPUs (Intel Xeon).", "r²SCAN+rVV10 single point of a slab in our DFT code, 2 runs (60 to 96 atoms): 46 to 208 s each on 16 vCPUs (AMD EPYC, Intel Xeon)."]}